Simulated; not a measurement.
{"formula": "Ba2Pt3ZnSi4", "space_group": "P-4m2", "property": "Bader charges", "method": {"name": "r²SCAN, with Bader's analysis of the density", "program": "our DFT code", "known_error": "In our tests on over 100 crystals, our DFT code's and VASP's mean charges of an element differed by 0.01 e in the median, and by about 0.3 e at most, in perchlorates, where our DFT code's match a calculation with all the electrons."}, "notes": ["Sites are numbered by element in the order of the structure's list, and are given only where an element's atoms differ by 0.05 e or more.", "A Bader charge is not an oxidation state: in a salt it's usually smaller, and in an alloy it also counts how the atoms share the space.", "Our own script averages the atoms' charges, and gives any maximum of the density on a bond between two like atoms of a non-metal or metalloid to those atoms.", "Electrons between the atoms, as in an electride, count as an atom's unless the density has a maximum there.", "The values leave out spin–orbit coupling."], "values": {"mean_charges_e": {"Ba": 1.25, "Pt": -1.41, "Zn": 0.17, "Si": 0.39}, "charges_of_unlike_sites_e": {"Pt1": -1.16, "Pt2": -1.53, "Si1": 0.76, "Si2": 0.74, "Si3": 0.03}, "mean_basin_volumes_Å3": {"Ba": 22.8, "Pt": 24.7, "Zn": 15.1, "Si": 15.7}}, "structure": {"cell": {"a": 4.405, "c": 10.174}, "sites": [["Ba", "2g", 0, 0.5, 0.2508], ["Pt", "1a", 0, 0, 0], ["Pt", "2g", 0, 0.5, 0.614], ["Zn", "1b", 0.5, 0.5, 0], ["Si", "1c", 0.5, 0.5, 0.5], ["Si", "1d", 0, 0, 0.5], ["Si", "2g", 0, 0.5, 0.8714]], "relaxed_in": "r²SCAN", "starting_structure": "a guess, made by putting other elements into a known structure and scaling its cell"}, "ground_state": {"method": "r²SCAN", "program": "our DFT code", "energy_above_hull_meV_per_atom": 121, "magnetic_order": "none"}, "run_times": {"this_property": ["Our DFT code, r²SCAN single point with Bader charges (10 atoms, 432 k-points): 44 s on 4 vCPUs (AMD EPYC)."]}}